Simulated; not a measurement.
{"series": "Adsorption of the methylaluminium chlorides on bare anatase TiO₂(101)", "what_changes": "the number of Cl", "about": "These values are gathered from the members' own records, and the series may have further members that aren't given here. A pair of members is compared in the methods that have both. The methods disagree on it if two put it in opposite orders, each by more than any stated margin, and it's otherwise too close to tell if one is within that margin. Signs are counted likewise. A percentage is null where the mean size is within the margin. Agreement between methods doesn't show that they're right.", "quantities": [{"quantity": "adsorption energy, in eV", "methods_and_checks": ["Plane-wave PAW DFT, with one adsorbate in a periodic slab's cell. A learned potential proposed the poses, r²SCAN+rVV10 relaxed the best, and the other functionals took its lowest structure, which they relaxed again on metals and left as it was elsewhere, so another form may be lower in them. Each value is for the lowest structure found in which the adsorbate stays whole, counted from the clean slab and the free adsorbate, and is negative for binding. A member that reacted in every start, or in effect in its lowest structure, is missing. Reactions weren't searched for and no barrier was calculated, so a member with no remark on a lower product may be only metastable too. Members can also differ in their cell, as each one's coverage shows, and unlike surfaces in their slab's thickness and in how fully they're ended."], "members": [{"member": "AlMe3", "note": "0.9 per nm²; Al bonded to the surface's O at 1.82 Å; counted from the monomer, though its vapour can be largely dimers; its class is unchecked against measurements", "r²SCAN+rVV10": -1.65, "rev-vdW-DF2": -1.37, "RPBE-D3": -1.37, "HSE06-D3": -1.8, "ωB97M-V": -1.59}, {"member": "AlMe2Cl", "note": "0.9 per nm²; Cl bonded to the surface's Ti at 2.57 Å; counted from the monomer, though its vapour can be largely dimers; its class is unchecked against measurements", "r²SCAN+rVV10": -2.13, "rev-vdW-DF2": -1.81, "RPBE-D3": -1.8, "HSE06-D3": -2.24, "ωB97M-V": -2.12}, {"member": "AlMeCl2", "note": "0.9 per nm²; Al bonded to the surface's O at 1.79 Å; counted from the monomer, though its vapour can be largely dimers; its class is unchecked against measurements", "r²SCAN+rVV10": -2.59, "rev-vdW-DF2": -2.24, "RPBE-D3": -2.12, "HSE06-D3": -2.7, "ωB97M-V": -2.58}, {"member": "AlCl3", "note": "0.9 per nm²; Al bonded to the surface's O at 1.77 Å; counted from the monomer, though its vapour can be largely dimers; its class is unchecked against measurements", "r²SCAN+rVV10": -2.72, "rev-vdW-DF2": -2.36, "RPBE-D3": -2.27, "HSE06-D3": -2.86, "ωB97M-V": -2.73}], "agreement": {"margin": 0.05, "all methods": {"on_each_member's_sign": {"agree": 4, "disagree": 0}, "on_each_pair's_order": {"agree": 6, "disagree": 0}}, "rev-vdW-DF2 against r²SCAN+rVV10": {"on_each_member's_sign": {"agree": 4, "disagree": 0}, "on_each_pair's_order": {"agree": 6, "disagree": 0}, "mean_difference": 0.327, "mean_absolute_difference_as_percent_of_the_mean_size": 14.4, "mean_absolute_difference_in_changes_between_members_as_percent_of_their_mean_size": 7.4}, "RPBE-D3 against r²SCAN+rVV10": {"on_each_member's_sign": {"agree": 4, "disagree": 0}, "on_each_pair's_order": {"agree": 6, "disagree": 0}, "mean_difference": 0.382, "mean_absolute_difference_as_percent_of_the_mean_size": 16.8, "mean_absolute_difference_in_changes_between_members_as_percent_of_their_mean_size": 18.8}, "HSE06-D3 against r²SCAN+rVV10": {"on_each_member's_sign": {"agree": 4, "disagree": 0}, "on_each_pair's_order": {"agree": 6, "disagree": 0}, "mean_difference": -0.128, "mean_absolute_difference_as_percent_of_the_mean_size": 5.6, "mean_absolute_difference_in_changes_between_members_as_percent_of_their_mean_size": 4.1}, "ωB97M-V against r²SCAN+rVV10": {"on_each_member's_sign": {"agree": 4, "disagree": 0}, "on_each_pair's_order": {"agree": 6, "disagree": 0}, "mean_difference": 0.0175, "mean_absolute_difference_as_percent_of_the_mean_size": 1.0, "mean_absolute_difference_in_changes_between_members_as_percent_of_their_mean_size": 5.7}}}]}